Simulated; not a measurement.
{"title": "Electromigration barriers: the divacancy in HfSi", "crystal": {"formula": "HfSi", "structure": "FeB type", "space group": "Pnma (62)", "r²SCAN conventional cell's edges in Å, and its angles": [6.868, 3.771, 5.226, 90.0, 90.0, 90.0]}, "method": "Plane-wave PAW DFT in our DFT code, in a periodic cell of 96 sites, at the perfect crystal's lattice at 0 K, with no spin–orbit coupling or zero-point energy. The learned potential PET-MAD proposed the starting structures, and gives none of the values. Structures and vibrations are r²SCAN's, without spin, with 0.25 eV of Gaussian smearing and k-points about 0.25 Å⁻¹ apart. Energies are single points on an interpolated mesh that is three times as fine, extrapolated from 0.15 eV of smearing to none, each with a search for lower electronic and magnetic states at 0.41 Å⁻¹. PBEsol and RPBE take those structures, scaled to their own volumes of the crystal. The smooth cutoff's middle is 360 eV in r²SCAN and 360 eV in the others. Each energy is corrected to zero pressure, by r²SCAN's stress and bulk modulus.", "lab_check": "This method missed its lab check. The main method differed from the measured values of 12 energies of vacancies' formation and migration by 12% on average; 5 elements' activation energies of self-diffusion by 3% on average; 5 elements' diffusion coefficients at high temperatures by a factor of 6.9 on average (all too low); 7 tracers' activation energies in compounds by 27% on average (5 too high); and 4 tracers' diffusion coefficients in compounds by a factor of 110 on average (all too low). Those are in Al, Co, Cu, Mo, MoSi2, Ni2Si, Ni3Al, NiAl, TiAl and W, and we found no firm value for Ru, Rh or Ir. Only the compounds' tracers were outside our limits. Compounds were taken as exactly stoichiometric, though a slight excess of one element can move their energies by more than these misses.", "our_tests": "In r²SCAN, in five or six crystals of high symmetry, cells of over twice the size moved 24 single defects' formation energies by 2% on average (0.13 eV at most), and 10 vacancies' barriers by 2% (0.08 eV). One of those cells' 9 searches for an interstitial missed its lowest form, by 0.2 eV. Denser k-points moved such energies by under 1% on average, and prefactors by up to threefold. A second search, on another potential, repeated 20 of 20 defects' barriers, and VASP's single points differed on 13 by under 1% on average (0.04 eV at most). A search can still miss a lower form or route. ", "about": "As this defect travels it carries 1 Hf atom the other way and 1 Si atom the other way. A migration barrier is the highest saddle of the lowest route found on which the defect advances without end, over the lowest form that has the same atoms, which needn't lie on that route. How much it carries depends on its number too, so the activation energy adds its formation energy, with atoms taken from or given to the bulk. That is an effective energy at 300 °C, with the chemical potentials that the bulk's single defects set at the exact composition. Rates are from classical harmonic transition-state theory, with the forms in equilibrium with each other, and are poor for barriers under about 0.15 eV. All methods use r²SCAN's vibrations of all the free atoms, in which any mode under 1.0 THz counts as that, but for a saddle's unstable one. Diffusion is that of a walk on the listed hops. A hop with no prefactor of its own takes that of r²SCAN's limiting one, and a form with no vibrations of its own takes the entropy of r²SCAN's lowest. The walk's count of parallel paths can be threefold off. The temperatures stand for a working chip, an accelerated test and the hottest step in making its wiring, at zero pressure. The current's force isn't calculated here. Lengths are in Å, volumes in Å³, charges in e and moments in μB. Bader charges are rough, and are left out where the program found their basins unstable.", "search": {"about": "The potential tried hops of near atoms of either element into an empty site, and of two in a chain where one alone fell back. The defect had to stay within about 5 Å across, with at most three further misplaced atoms or empty sites. It sought no saddle over 7 eV. r²SCAN screened the likely hops by single points, and refined the lowest routes by climbing-image elastic bands.", "on the potential": {"forms": 168, "elastic bands": 431}, "in r²SCAN": {"single points": 26, "relaxations": 5, "elastic bands": 6}}, "effective formation energy of its lowest form, eV": {"r²SCAN": 3.82, "PBEsol": 4.1, "RPBE": 3.44, "spread": "0.67 eV, or 18% of their mean size"}, "binding energy of form 1 against its parts far apart (Si vacancy and Hf vacancy), in eV, positive if bound": {"r²SCAN": 0.69, "PBEsol": 0.58, "RPBE": 0.56}, "supercell": [[6.8676, 0.0, 10.4524], [6.8676, 0.0, -10.4524], [6.8676, 11.3133, 0.0]], "perfect crystal, in r²SCAN": {"Si": {"mean Bader charge": -1.38, "mean Bader volume": 19.35}, "Hf": {"mean Bader charge": 1.38, "mean Bader volume": 14.5}}, "forms, with energies over each method's lowest": [{"form": 1, "energy, eV": {"r²SCAN": 0.0, "PBEsol": 0.0, "RPBE": 0.0}, "in r²SCAN": {"parts": [{"part": "Si vacancy", "neighbours": {"Si": "2 at 2.32", "Hf": "2 at 2.75, 2 at 2.77, 1 at 2.82, 1 at 2.88"}, "neighbours in the perfect cell": {"Si": "2 at 2.45", "Hf": "5 at 2.70, 1 at 2.83, 1 at 2.88"}, "neighbours' mean Bader charges": {"Si": -1.58, "Hf": 1.35}}, {"part": "Hf vacancy", "neighbours": {"Si": "2 at 2.57, 2 at 2.59, 1 at 2.81, 1 at 2.83", "Hf": "2 at 3.40"}, "neighbours in the perfect cell": {"Si": "5 at 2.70, 1 at 2.83, 1 at 2.88", "Hf": "2 at 3.33"}, "neighbours' mean Bader charges": {"Si": -1.17, "Hf": 1.37}}], "the parts' distances from each other": [2.7], "structure": {"elements, in order": "Si47Hf47", "positions": [[3.2216, 2.7504, 0.7997], [6.4769, 2.7627, 1.917], [7.1996, 0.9428, -7.1041], [10.598, 0.9428, -0.7473], [10.0559, 2.7552, -4.6039], [6.5887, 2.8396, 7.1248], [7.1752, 0.9427, -1.8881], [10.5937, 0.9428, 4.4959], [10.0032, 2.8268, 0.7187], [13.4391, 2.8277, 1.895], [7.0975, 0.9429, 3.3492], [3.7505, 0.9428, -0.7059], [10.004, 2.8246, 5.9549], [6.5754, 2.8231, -3.3433], [7.1651, 0.9428, 8.5707], [10.5932, 4.7137, -0.7307], [10.0122, 6.5979, -4.5039], [13.4439, 6.6089, -3.3433], [7.1627, 4.7089, -1.8854], [10.5933, 4.7094, 4.5002], [9.9972, 6.5995, 0.7251], [13.4494, 6.6009, 1.8823], [7.1593, 4.6954, 3.3241], [3.7098, 4.6932, -0.7025], [10.0122, 6.6009, 5.9486], [6.5763, 6.59, -3.3433], [14.0334, 4.7231, -1.8822], [10.594, 8.5054, 4.4948], [10.0893, 10.4486, 0.7999], [13.3442, 10.4365, 1.9169], [14.0081, 8.4722, -7.1112], [10.594, 4.6934, -5.9576], [16.8648, 6.5994, 0.7252], [6.5818, 6.5981, 1.8822], [14.0082, 4.7266, 3.3412], [17.4608, 8.4852, -0.7306], [16.9234, 10.4435, -4.6038], [13.4562, 10.3592, 7.1247], [14.0303, 8.49, -1.8854], [10.5932, 8.4895, -5.9522], [16.8708, 10.3722, 0.7188], [13.4391, 10.3714, -8.5574], [14.0268, 8.5036, 3.3242], [10.5774, 8.5056, -0.7025], [10.0041, 10.3742, -4.4975], [13.4429, 10.3757, -3.3433], [7.1657, 8.4757, -1.8822], [9.0405, 2.8742, -7.1763], [5.6999, 2.8591, 4.6048], [1.1955, 0.9429, 0.6618], [11.5357, 0.9428, -3.2914], [9.109, 2.8326, -1.9849], [12.5358, 2.8313, -0.6556], [8.059, 0.9428, -4.5883], [11.495, 0.9429, 1.9488], [9.097, 2.8213, 3.2638], [5.6613, 2.8244, -5.8844], [8.0819, 0.9428, 0.6483], [4.6333, 0.9428, -3.264], [9.0951, 2.821, 8.5029], [5.6684, 2.8308, -0.6605], [8.0598, 0.9428, 5.8759], [11.5063, 4.7091, -3.2774], [9.1001, 6.594, -1.9572], [12.5245, 6.6089, -0.6564], [8.0893, 4.6986, -4.5786], [11.5025, 4.7155, 1.9517], [9.0895, 6.6001, 3.2767], [12.5249, 6.6127, 4.568], [8.0698, 4.7037, 0.6633], [11.5011, 4.7101, 7.1919], [15.9677, 6.6048, -1.9572], [5.6569, 6.59, -0.6564], [8.0741, 4.7194, 5.8765], [11.5103, 8.4765, 1.9606], [9.0405, 10.3246, 3.2762], [12.5673, 10.34, 4.6045], [8.0788, 8.5, 0.6618], [4.6428, 4.7224, 1.9606], [9.0894, 6.5987, -7.1757], [12.5249, 6.5862, -5.8845], [14.9465, 4.6991, 0.6618], [11.5063, 8.4897, 7.1751], [15.9766, 10.3663, -1.9848], [19.4034, 10.3676, -0.6556], [14.9569, 8.5003, -4.5786], [11.5025, 8.4835, -8.5007], [15.9646, 10.3776, 3.2638], [12.5288, 10.3744, -5.8844], [14.9374, 8.4953, 0.6634], [11.501, 8.4887, -3.2605], [9.095, 10.3778, -1.9497], [12.536, 10.368, -0.6605], [14.9418, 8.4795, 5.8766]]}}}, {"form": 2, "energy, eV": {"r²SCAN": 0.47, "PBEsol": 0.39, "RPBE": 0.4}, "in r²SCAN": {"parts": ["Si vacancy", "Hf vacancy"], "the parts' distances from each other": [2.83]}}, {"form": 3, "energy, eV": {"r²SCAN": 0.5, "PBEsol": 0.43, "RPBE": 0.44}, "in r²SCAN": {"parts": ["Si vacancy", "Hf vacancy"], "the parts' distances from each other": [2.7]}}, {"form": 4, "energy, eV": {"r²SCAN": 0.51, "PBEsol": 0.45, "RPBE": 0.46}, "in r²SCAN": {"parts": ["Si vacancy", "Hf vacancy"], "the parts' distances from each other": [2.7]}}], "hops, with energies likewise": [{"hop": 1, "from form": 3, "to form": 2, "moves": ["Si goes 2.24 Å, from Si's site to Si's site"], "saddle, eV": {"r²SCAN": 1.39, "PBEsol": 1.16, "RPBE": 1.18}}, {"hop": 2, "from form": 1, "to form": 3, "moves": ["Hf goes 3.42 Å, from Hf's site to Hf's site"], "saddle, eV": {"r²SCAN": 1.85, "PBEsol": 1.66, "RPBE": 1.7}, "r²SCAN Vineyard prefactor from form 1, THz": 94.0}, {"hop": 3, "from form": 4, "to form": 3, "moves": ["Si goes 3.33 Å along about ⟨201⟩, from Si's site to Si's site"], "saddle, eV": {"r²SCAN": 2.22, "PBEsol": 1.89, "RPBE": 1.91}, "r²SCAN Vineyard prefactor from form 1, THz": 510.0}, {"hop": 4, "from form": 4, "to form": 1, "moves": ["Si goes 4.13 Å along about ⟨11-1⟩, from Si's site to Si's site"], "saddle, eV": {"r²SCAN": 2.27, "PBEsol": 1.92, "RPBE": 1.95}, "r²SCAN Vineyard prefactor from form 1, THz": 790.0}, {"hop": 5, "from form": 1, "to form": 4, "moves": ["Hf goes 3.44 Å, from Hf's site to Hf's site"], "saddle, eV": {"r²SCAN": 2.26, "PBEsol": 2.06, "RPBE": 2.07}, "r²SCAN Vineyard prefactor from form 1, THz": 60.0}], "directions": {"along a": {"the hops in one period of r²SCAN's route, each in some orientation and sense": [5, 3, 2, 5, 3, 2], "limiting hop": {"r²SCAN": 5, "PBEsol": 5, "RPBE": 5}, "migration barrier, eV": {"r²SCAN": 2.26, "PBEsol": 2.06, "RPBE": 2.07, "spread": "0.20 eV, or 9% of their mean size"}, "activation energy, with its formation, eV": {"r²SCAN": 6.08, "PBEsol": 6.17, "RPBE": 5.51, "spread": "0.66 eV, or 11% of their mean size"}, "r²SCAN migration volume": -1.8, "rates": {"r²SCAN unstable mode, i THz": 1.4, "r²SCAN Vineyard prefactor from form 1, in the fixed cell, THz": 60.0, "prefactor with thermal expansion, as used, THz": 35.0, "log10 of the passages over one such saddle each way, per second, over the number of defects in the lowest form": {"100 °C": {"r²SCAN": -17.0, "PBEsol": -14.3, "RPBE": -14.4, "spread": 2.7}, "300 °C": {"r²SCAN": -6.3, "PBEsol": -4.6, "RPBE": -4.7, "spread": 1.7}, "400 °C": {"r²SCAN": -3.4, "PBEsol": -1.9, "RPBE": -2.0, "spread": 1.5}}}, "log10 of the defect's own diffusion coefficient at 300 °C, in cm²/s": {"r²SCAN": -21.0, "PBEsol": -19.2, "RPBE": -19.3}, "limiting saddle, in r²SCAN": {"moving atoms": [{"element": "Hf", "off the straight line": 0.81, "neighbours": {"Si": "1 at 2.78, 1 at 2.90, 1 at 3.05, 1 at 3.09, 1 at 3.35, 1 at 3.46, 1 at 3.50", "Hf": "1 at 2.84, 1 at 3.01, 1 at 3.16"}, "Bader charge": 1.06, "Bader volume": 19.7}], "structure": {"elements, in order": "Si47Hf47", "positions": [[3.2073, 2.7714, 0.8311], [6.4856, 2.7727, 1.967], [7.1454, 0.9543, -7.1202], [10.6032, 0.9464, -0.7526], [10.1546, 2.7201, -4.6933], [6.5792, 2.8372, 7.0606], [7.189, 0.9482, -1.8916], [10.5986, 0.9439, 4.5014], [9.9995, 2.8318, 0.7056], [13.4056, 2.8393, 1.8792], [7.1287, 0.9823, 3.4182], [3.7562, 0.9519, -0.7048], [10.0114, 2.8322, 5.9505], [6.5831, 2.822, -3.3475], [7.1707, 0.9656, 8.5837], [10.5901, 4.715, -0.7409], [10.0249, 6.5879, -4.5319], [13.4457, 6.6043, -3.3579], [7.1723, 4.7027, -1.8874], [10.5985, 4.7246, 4.4999], [9.9998, 6.614, 0.7146], [13.4421, 6.6138, 1.869], [7.0863, 4.638, 3.3828], [3.7246, 4.6987, -0.7058], [10.019, 6.6091, 5.9507], [6.583, 6.5884, -3.345], [14.0315, 4.7048, -1.8885], [10.5873, 8.4961, 4.4957], [10.1079, 10.467, 0.8145], [13.396, 10.4439, 1.9289], [14.028, 8.4811, -7.119], [10.6889, 4.6433, -5.9543], [16.8765, 6.5999, 0.7189], [6.6061, 6.5905, 1.8933], [13.968, 4.7636, 3.3355], [17.469, 8.4855, -0.7369], [16.9603, 10.4789, -4.6324], [13.4751, 10.3694, 7.1306], [14.0392, 8.4935, -1.8963], [10.5935, 8.4874, -5.9562], [16.8727, 10.3687, 0.7076], [13.4335, 10.3794, -8.5657], [14.059, 8.4795, 3.31], [10.5858, 8.5109, -0.711], [10.0148, 10.3699, -4.4983], [13.4584, 10.3879, -3.3528], [7.1763, 8.4814, -1.8846], [8.9302, 2.9601, -7.1826], [4.3695, 1.2983, 3.2886], [1.2097, 0.9575, 0.6864], [11.5493, 0.9428, -3.2864], [9.1253, 2.8263, -2.0145], [12.5369, 2.8338, -0.6661], [8.0909, 0.9664, -4.6191], [11.4828, 0.9441, 1.9452], [9.1242, 2.8382, 3.26], [5.6497, 2.8358, -5.8853], [8.0862, 0.952, 0.6494], [4.6379, 0.9471, -3.2644], [9.1045, 2.8245, 8.5141], [5.6779, 2.8252, -0.6421], [8.0997, 0.9453, 5.904], [11.5057, 4.7051, -3.2793], [9.1119, 6.59, -1.9744], [12.5243, 6.6094, -0.6737], [8.0991, 4.6895, -4.5896], [11.4845, 4.7272, 1.9449], [9.0907, 6.5908, 3.2617], [12.5249, 6.6238, 4.5669], [8.0706, 4.6954, 0.6628], [11.507, 4.7148, 7.1928], [15.9676, 6.5998, -1.9659], [5.6699, 6.5931, -0.6569], [8.1012, 4.7226, 5.8897], [11.5172, 8.5052, 1.9625], [9.0363, 10.3458, 3.2758], [12.6207, 10.2851, 4.5986], [8.0932, 8.5176, 0.6582], [4.6462, 4.7362, 1.9479], [9.1023, 6.5894, -7.182], [12.5294, 6.5996, -5.8929], [14.9516, 4.7053, 0.6594], [11.5101, 8.5068, 7.1714], [15.9964, 10.3777, -2.0019], [19.409, 10.3771, -0.6617], [14.9697, 8.5073, -4.5722], [11.5159, 8.4783, -8.5026], [15.9684, 10.3757, 3.2582], [12.5295, 10.3734, -5.8871], [14.9491, 8.4933, 0.6499], [11.5123, 8.487, -3.2651], [9.1035, 10.3928, -1.9462], [12.5475, 10.3748, -0.6562], [14.9466, 8.4829, 5.8728]]}}}, "along b": {"the hops in one period of r²SCAN's route, each in some orientation and sense": [2, 1, 1, 2], "limiting hop": {"r²SCAN": 2, "PBEsol": 2, "RPBE": 2}, "migration barrier, eV": {"r²SCAN": 1.85, "PBEsol": 1.66, "RPBE": 1.7, "spread": "0.19 eV, or 11% of their mean size"}, "activation energy, with its formation, eV": {"r²SCAN": 5.68, "PBEsol": 5.76, "RPBE": 5.14, "spread": "0.63 eV, or 11% of their mean size"}, "r²SCAN migration volume": -3.7, "rates": {"r²SCAN unstable mode, i THz": 1.8, "r²SCAN Vineyard prefactor from form 1, in the fixed cell, THz": 94.0, "prefactor with thermal expansion, as used, THz": 32.0, "log10 of the passages over one such saddle each way, per second, over the number of defects in the lowest form": {"100 °C": {"r²SCAN": -11.5, "PBEsol": -8.9, "RPBE": -9.4, "spread": 2.6}, "300 °C": {"r²SCAN": -2.8, "PBEsol": -1.1, "RPBE": -1.4, "spread": 1.7}, "400 °C": {"r²SCAN": -0.4, "PBEsol": 1.1, "RPBE": 0.8, "spread": 1.5}}}, "log10 of the defect's own diffusion coefficient at 300 °C, in cm²/s": {"r²SCAN": -18.0, "PBEsol": -16.2, "RPBE": -16.6}, "limiting saddle, in r²SCAN": {"moving atoms": [{"element": "Hf", "off the straight line": 0.64, "neighbours": {"Si": "1 at 2.74, 2 at 3.13, 1 at 3.17, 1 at 3.19, 2 at 3.51", "Hf": "1 at 2.98, 1 at 3.00, 1 at 3.28, 2 at 3.62"}, "Bader charge": 1.16, "Bader volume": 19.5}], "structure": {"elements, in order": "Si47Hf47", "positions": [[3.1149, 2.8144, 0.8105], [6.5053, 2.7955, 1.9129], [7.3452, 1.0299, -7.1281], [10.5944, 0.947, -0.7552], [10.0543, 2.7155, -4.7478], [6.6018, 2.8393, 7.149], [7.1699, 0.9494, -1.8849], [10.5896, 0.948, 4.4862], [9.9867, 2.8334, 0.706], [13.4612, 2.8353, 1.8887], [7.0675, 0.9632, 3.3688], [3.7342, 0.9609, -0.6964], [10.0048, 2.8302, 5.9446], [6.5785, 2.8167, -3.3643], [7.1516, 0.9456, 8.5675], [10.5901, 4.7136, -0.7465], [10.0235, 6.5901, -4.5308], [13.4261, 6.6081, -3.3432], [7.1595, 4.7007, -1.8923], [10.5953, 4.7041, 4.4872], [9.9962, 6.6069, 0.7138], [13.4385, 6.5932, 1.9132], [7.1753, 4.7337, 3.3059], [3.7174, 4.7056, -0.718], [10.0168, 6.5946, 5.9515], [6.5755, 6.5856, -3.3531], [14.0234, 4.7246, -1.8862], [10.6055, 8.4716, 4.5136], [10.0739, 10.463, 0.8185], [13.351, 10.4403, 1.9106], [13.9889, 8.4655, -7.1033], [10.5167, 4.6291, -6.0395], [16.8594, 6.6052, 0.7332], [6.5742, 6.6124, 1.8691], [14.1207, 4.6524, 3.3143], [17.4537, 8.4893, -0.7281], [16.9205, 10.4374, -4.5981], [13.4458, 10.3667, 7.1186], [14.0193, 8.4977, -1.8843], [10.5897, 8.4988, -5.9584], [16.8603, 10.382, 0.7192], [13.432, 10.4001, -8.5271], [14.0058, 8.5042, 3.3294], [10.5756, 8.5025, -0.7119], [9.9995, 10.3774, -4.5034], [13.4403, 10.3827, -3.3482], [7.1628, 8.4827, -1.8886], [10.8155, 1.3183, -7.5073], [5.7842, 2.9363, 4.6412], [1.1792, 0.9431, 0.6387], [11.5275, 0.9661, -3.3214], [9.1183, 2.8274, -2.0126], [12.5249, 2.8328, -0.6527], [8.0762, 0.9318, -4.5866], [11.4813, 0.9565, 1.9494], [9.0826, 2.821, 3.2587], [5.6504, 2.82, -5.8921], [8.0735, 0.9491, 0.649], [4.6303, 0.9477, -3.2706], [9.1058, 2.8199, 8.5064], [5.6476, 2.8294, -0.6551], [8.0684, 0.9507, 5.8861], [11.4945, 4.6855, -3.3066], [9.1008, 6.5907, -1.9774], [12.523, 6.6085, -0.6498], [8.0971, 4.6974, -4.5725], [11.4888, 4.7117, 1.9462], [9.0958, 6.6014, 3.267], [12.5313, 6.5844, 4.5585], [8.0672, 4.7203, 0.6454], [11.5056, 4.7014, 7.1845], [15.9635, 6.607, -1.956], [5.6487, 6.5983, -0.6644], [8.0709, 4.7284, 5.8766], [11.4929, 8.4981, 1.9616], [9.0174, 10.2519, 3.2969], [12.5346, 10.3651, 4.5849], [8.0781, 8.5269, 0.6605], [4.6599, 4.7259, 1.9322], [9.0839, 6.6127, -7.1824], [12.5081, 6.5806, -5.8868], [14.9288, 4.7268, 0.6371], [11.503, 8.4882, 7.1809], [15.9749, 10.3718, -1.9885], [19.4005, 10.375, -0.6472], [14.9536, 8.4945, -4.5659], [11.4951, 8.4912, -8.5053], [15.9344, 10.3939, 3.2657], [12.523, 10.3949, -5.8949], [14.9286, 8.4911, 0.6628], [11.4961, 8.4985, -3.2678], [9.0986, 10.3903, -1.9373], [12.5166, 10.3789, -0.6547], [14.9329, 8.4786, 5.8689]]}}}, "along c": {"the hops in one period of r²SCAN's route, each in some orientation and sense": [4, 5, 4, 5], "limiting hop": {"r²SCAN": 4, "PBEsol": 5, "RPBE": 5}, "migration barrier, eV": {"r²SCAN": 2.27, "PBEsol": 2.06, "RPBE": 2.07, "spread": "0.21 eV, or 10% of their mean size"}, "activation energy, with its formation, eV": {"r²SCAN": 6.1, "PBEsol": 6.17, "RPBE": 5.51, "spread": "0.66 eV, or 11% of their mean size"}, "r²SCAN migration volume": -3.7, "rates": {"r²SCAN unstable mode, i THz": 4.7, "r²SCAN Vineyard prefactor from form 1, in the fixed cell, THz": 790.0, "prefactor with thermal expansion, as used, THz": 270.0, "prefactor in a method with another limiting hop or lowest form, from r²SCAN's vibrations of those, with thermal expansion, as used, THz": {"PBEsol": 35.0, "RPBE": 35.0}, "log10 of the passages over one such saddle each way, per second, over the number of defects in the lowest form": {"100 °C": {"r²SCAN": -16.3, "PBEsol": -14.3, "RPBE": -14.4, "spread": 2.0}, "300 °C": {"r²SCAN": -5.6, "PBEsol": -4.6, "RPBE": -4.7, "spread": 1.0}, "400 °C": {"r²SCAN": -2.6, "PBEsol": -1.9, "RPBE": -2.0, "spread": 0.7}}}, "log10 of the defect's own diffusion coefficient at 300 °C, in cm²/s": {"r²SCAN": -21.2, "PBEsol": -19.5, "RPBE": -19.5}, "limiting saddle, in r²SCAN": {"moving atoms": [{"element": "Si", "off the straight line": 0.8, "neighbours": {"Si": "1 at 2.51, 1 at 2.75, 1 at 2.95", "Hf": "1 at 2.68, 1 at 2.87, 1 at 3.16"}, "Bader charge": -0.63, "Bader volume": 23.2}], "structure": {"elements, in order": "Si47Hf47", "positions": [[4.6913, 1.3948, 2.6507], [3.2205, 2.7437, 0.7565], [7.2244, 0.9539, -7.085], [10.5833, 0.9542, -0.7129], [10.0541, 2.7717, -4.5545], [6.588, 2.8473, 7.1488], [7.1703, 0.9342, -1.8732], [10.5865, 0.9484, 4.4941], [9.9655, 2.8224, 0.7581], [13.4604, 2.815, 1.9118], [7.0915, 1.0499, 3.2951], [3.7264, 0.9156, -0.7316], [9.9961, 2.8282, 5.9566], [6.5701, 2.8233, -3.3211], [7.1561, 0.9411, 8.5654], [10.5827, 4.7039, -0.6983], [10.0062, 6.6155, -4.4896], [13.449, 6.6187, -3.3288], [7.1457, 4.6983, -1.8659], [10.5958, 4.713, 4.5121], [9.9798, 6.5776, 0.7384], [13.4645, 6.5842, 1.8994], [7.1313, 4.6616, 3.2945], [3.7191, 4.6891, -0.6998], [10.0167, 6.6067, 5.959], [6.5676, 6.5896, -3.334], [14.0359, 4.726, -1.8674], [10.5956, 8.5145, 4.4996], [10.0754, 10.4078, 0.7411], [13.3221, 10.4607, 1.9175], [14.057, 8.5179, -7.108], [10.5939, 4.7255, -5.9133], [16.8896, 6.5795, 0.7567], [6.5795, 6.5876, 1.9193], [14.0481, 4.6983, 3.3561], [17.4605, 8.4854, -0.7066], [16.9289, 10.4652, -4.5814], [13.4361, 10.367, 7.1164], [14.0337, 8.4903, -1.8757], [10.5922, 8.504, -5.952], [16.8549, 10.3833, 0.7348], [13.461, 10.3811, -8.546], [14.0099, 8.5061, 3.3286], [10.5692, 8.4831, -0.7112], [9.9974, 10.3796, -4.5018], [13.4455, 10.3806, -3.3379], [7.152, 8.4742, -1.883], [9.1488, 2.8194, -7.1657], [5.6758, 2.8852, 4.6445], [1.1875, 0.9335, 0.6382], [11.5224, 0.9583, -3.2446], [9.0943, 2.8337, -1.9536], [12.54, 2.8278, -0.6338], [8.0659, 0.952, -4.5566], [11.5102, 0.9458, 1.9595], [9.1016, 2.8332, 3.2817], [5.6613, 2.8219, -5.8678], [8.0603, 0.9414, 0.6707], [4.6299, 0.9449, -3.2626], [9.0917, 2.8209, 8.5026], [5.6585, 2.7971, -0.6391], [8.0403, 0.948, 5.8762], [11.5004, 4.7271, -3.2425], [9.0895, 6.5845, -1.945], [12.5228, 6.6041, -0.6396], [8.089, 4.7023, -4.5516], [11.5201, 4.7038, 1.9692], [9.0864, 6.6013, 3.2918], [12.5272, 6.6077, 4.5721], [8.0478, 4.6913, 0.6824], [11.4969, 4.7037, 7.2043], [15.9771, 6.6056, -1.9396], [5.6581, 6.5879, -0.6343], [8.0742, 4.7367, 5.892], [11.5169, 8.4556, 1.9493], [9.1678, 10.4451, 3.2551], [12.5275, 10.3949, 4.5708], [8.0713, 8.4836, 0.6618], [4.6643, 4.6593, 1.9782], [9.0994, 6.5996, -7.165], [12.5375, 6.6165, -5.8696], [14.9631, 4.6844, 0.6751], [11.4988, 8.4944, 7.1848], [15.9768, 10.3699, -1.9606], [19.3994, 10.3705, -0.6445], [14.9654, 8.5095, -4.5641], [11.5145, 8.4901, -8.4837], [15.9385, 10.3896, 3.2747], [12.5327, 10.389, -5.8776], [14.9412, 8.4839, 0.6806], [11.5013, 8.4972, -3.2583], [9.084, 10.3667, -1.9654], [12.5238, 10.3532, -0.6654], [14.9283, 8.4904, 5.8761]]}}}}, "for reference, copper's vacancy, calculated alike": {"migration barrier, eV": {"r²SCAN": 0.81, "PBEsol": 0.82, "RPBE": 0.69}, "activation energy, with its formation, eV": {"r²SCAN": 1.96, "PBEsol": 2.07, "RPBE": 1.68}}, "doubts": ["Some of these results are doubtful; see the notes after them."], "notes_on_the_results": {"doubts": ["The potential's search left paths untried or unsettled that might be lower along a and along c."]}, "run_times": ["r²SCAN relaxation of the crystal, and its stresses in each functional, in our DFT code (8 atoms): 178 s on 16 vCPUs (Intel Xeon).", "r²SCAN relaxation in our DFT code (96 atoms): 19 s on 16 vCPUs (AMD EPYC).", "r²SCAN single point, with a search for lower electronic states, in our DFT code (96 atoms): 290 s on 16 vCPUs (AMD EPYC).", "PBEsol single point, with a search for lower electronic states, in our DFT code (96 atoms): 175 s on 16 vCPUs (AMD EPYC).", "RPBE single point, with a search for lower electronic states, in our DFT code (96 atoms): 189 s on 16 vCPUs (AMD EPYC).", "r²SCAN vibrations in our DFT code, 7 runs (94 to 96 atoms): 20 to 754 s each on one H200.", "search for forms and paths on a learned potential (94 atoms): 4,175 s on 16 vCPUs (AMD EPYC).", "r²SCAN single points on proposed structures in our DFT code, 5 runs (94 atoms): 13 to 20 s each on one H200.", "r²SCAN relaxation in our DFT code, 5 runs (94 atoms): 9 to 12 s each on one H200.", "r²SCAN climbing-image elastic band in our DFT code, 6 runs (94 atoms): 21 to 41 s each on one H200.", "r²SCAN single point, with a search for lower electronic states, in our DFT code, 9 runs (94 atoms): 20 to 33 s each on one H200.", "PBEsol single point, with a search for lower electronic states, in our DFT code, 9 runs (94 atoms): 14 to 20 s each on one H200.", "RPBE single point, with a search for lower electronic states, in our DFT code, 9 runs (94 atoms): 14 to 24 s each on one H200."]}